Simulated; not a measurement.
{"material": "amorphous As₁₅S₈₅", "family": "chalcogenide glasses", "design": {"Ge": 0, "As": 15, "Sb": 0, "Si": 0, "Ga": 0, "chalcogens": {"S": 100}}, "nominal_atomic_percent": {"As": 15, "S": 85.0}, "method": "One small cell of this glass, which a learned potential quenched from the melt. r²SCAN-D3 in the DFT code relaxed the atoms without spin, in a cell whose volume the potential had set, and HSE06 was run on the result. A gap lies between a cell's highest filled and lowest empty levels at Γ. The gap without tail states leaves about four orbitals per hundred atoms out of each band. The formation energy is from the elements' crystals, with no correction. The quench is many orders of magnitude faster than any real melt's, and the glass has no hydrogen or pores, so a deposited film may be denser or lighter. This composition may crystallise or unmix when it is really melted. In tests r²SCAN-D3 lowered the potential's resting cells by 20 to 75 meV/atom, so the potential's structures are approximate.", "check_against_measurements": "None of these values has been checked against measurements.", "atoms_in_the_cell": {"As": 12, "S": 68}, "shows_crystalline_order": false, "formation_energy_ev_per_atom": 0.014, "r2scan_gap_ev": 2.006, "r2scan_gap_without_tail_states_ev": 2.35, "hse06_gap_ev": 2.69, "hse06_gap_without_tail_states_ev": 3.07, "relaxation": {"converged": true, "steps": 57, "energy_change_ev": -5.948, "largest_force_left_ev_per_angstrom": 0.059}, "structure_from_the_learned_potential": {"cubic_cell_side_angstrom": 13.026, "positions_angstrom": {"As": [[12.815, 5.049, 7.432], [9.097, 4.892, 3.469], [2.914, 5.113, 7.922], [7.223, 9.973, 9.467], [2.43, 1.477, 7.471], [2.537, 11.998, 5.541], [4.518, 7.967, 8.984], [2.721, 8.941, 11.802], [9.025, 1.375, 4.462], [9.745, 5.825, 12.037], [6.163, 5.266, 5.364], [4.298, 2.353, 4.742]], "S": [[12.336, 12.008, 2.953], [2.495, 9.402, 4.923], [2.13, 6.453, 1.882], [9.571, 3.442, 7.929], [11.552, 5.988, 0.418], [5.242, 0.397, 3.966], [3.296, 1.736, 9.945], [6.16, 2.741, 12.074], [5.285, 11.714, 0.822], [9.768, 8.901, 6.251], [1.719, 1.149, 5.229], [9.54, 3.174, 10.003], [1.673, 3.26, 1.421], [8.362, 12.812, 12.581], [3.758, 6.377, 0.598], [8.197, 0.77, 6.497], [10.96, 4.563, 10.589], [2.656, 9.264, 9.584], [9.071, 9.081, 12.146], [9.051, 6.923, 2.338], [8.38, 5.741, 5.423], [4.843, 12.038, 5.392], [1.603, 4.526, 6.163], [5.981, 4.698, 9.555], [2.581, 12.25, 7.766], [3.496, 7.154, 7.114], [6.198, 3.482, 4.006], [4.719, 2.153, 6.911], [12.48, 7.185, 6.645], [1.102, 5.603, 9.197], [8.549, 12.896, 10.517], [10.645, 7.524, 7.504], [5.534, 6.718, 3.683], [11.814, 2.948, 3.659], [2.2, 4.635, 2.849], [11.643, 11.135, 10.656], [10.386, 12.053, 2.352], [6.087, 8.551, 4.477], [0.066, 1.431, 10.176], [3.648, 12.244, 12.786], [12.971, 1.789, 8.197], [11.154, 1.765, 5.196], [7.224, 8.229, 12.425], [8.988, 1.628, 0.203], [6.801, 12.231, 9.745], [7.274, 2.601, 0.766], [6.406, 4.749, 11.593], [4.684, 10.043, 1.937], [12.513, 10.437, 8.897], [1.702, 2.505, 10.858], [2.937, 6.644, 11.768], [10.97, 7.341, 1.832], [1.32, 9.55, 3.313], [11.29, 4.87, 4.165], [7.785, 2.575, 7.401], [12.504, 10.192, 3.953], [6.539, 9.67, 2.835], [11.501, 11.431, 7.418], [5.599, 9.657, 7.93], [10.04, 7.786, 10.878], [6.76, 6.344, 8.773], [0.446, 8.864, 12.151], [5.955, 9.411, 11.318], [9.232, 12.156, 4.054], [3.303, 1.976, 1.418], [2.39, 0.133, 1.109], [0.046, 10.89, 12.097], [9.625, 10.615, 7.368]]}}, "structure_relaxed_by_dft": {"cubic_cell_side_angstrom": 13.026, "positions_angstrom": {"As": [[12.769, 5.008, 7.982], [9.165, 5.182, 3.991], [2.924, 4.96, 7.783], [7.118, 9.904, 9.091], [2.065, 1.429, 7.751], [2.775, 11.37, 6.513], [4.192, 7.95, 8.898], [2.547, 9.228, 11.732], [9.08, 1.229, 4.204], [9.769, 5.376, 12.23], [5.841, 5.385, 5.162], [4.487, 2.347, 5.173]], "S": [[12.949, 12.892, 2.79], [1.942, 9.845, 5.058], [1.761, 6.891, 2.038], [9.182, 4.567, 8.313], [11.313, 5.322, 0.926], [4.839, 0.205, 4.255], [2.913, 1.398, 10.657], [6.056, 2.302, 11.811], [5.55, 12.212, 0.86], [10.748, 8.846, 5.734], [1.675, 0.176, 5.866], [9.839, 3.25, 9.732], [1.329, 3.76, 1.002], [8.99, 12.491, 11.774], [3.504, 7.054, 0.947], [8.182, 0.207, 6.03], [11.224, 4.277, 10.871], [2.398, 9.219, 9.472], [8.387, 8.134, 12.766], [9.341, 7.171, 2.874], [7.94, 6.041, 5.678], [4.922, 11.932, 5.784], [1.293, 4.518, 6.298], [6.069, 4.769, 9.471], [2.698, 12.92, 9.318], [3.192, 7.118, 7.051], [6.127, 3.429, 4.032], [5.52, 1.96, 7.176], [12.486, 7.261, 8.129], [1.427, 5.169, 9.491], [8.756, 12.572, 9.717], [10.607, 7.508, 7.314], [5.456, 6.548, 3.232], [11.767, 3.248, 4.095], [1.616, 4.935, 2.673], [11.443, 10.173, 9.935], [11.152, 0.045, 1.906], [5.013, 8.465, 3.898], [12.836, 0.613, 10.162], [3.467, 12.707, 0.894], [12.872, 1.738, 8.438], [11.041, 1.741, 5.274], [6.613, 7.813, 11.778], [9.252, 1.406, 12.387], [6.817, 12.173, 9.177], [7.51, 2.093, 0.215], [5.696, 4.313, 11.436], [5.824, 10.251, 1.217], [12.589, 10.651, 8.221], [0.906, 1.58, 11.535], [2.935, 7.002, 12.008], [11.16, 7.086, 1.932], [2.212, 10.541, 3.112], [11.205, 5.023, 4.983], [7.548, 1.955, 6.944], [0.418, 10.863, 2.283], [6.427, 9.758, 3.191], [11.401, 11.84, 7.114], [5.49, 9.316, 7.614], [9.951, 7.542, 11.566], [7.855, 5.798, 9.309], [0.34, 8.856, 12.184], [6.003, 9.642, 11.063], [9.665, 12.304, 3.152], [3.199, 3.042, 0.578], [3.381, 1.422, 1.928], [12.428, 10.609, 11.66], [9.871, 10.527, 6.426]]}}, "run_times": ["a learned potential's quench at 0.5 K/ps in LAMMPS, 4 melts to a run, 4 runs (400 atoms): 6,266 to 6,352 s each on 4 vCPUs (AMD EPYC).", "a learned potential's quench of 6 small cells in LAMMPS (80 atoms): 259 s on 4 vCPUs (AMD EPYC).", "r²SCAN-D3 relaxation, 6 runs (80 atoms): 157 to 695 s each on 16 vCPUs (AMD EPYC, Intel Xeon).", "r²SCAN-D3 single point, 6 runs (80 atoms): 7 to 12 s each on 16 vCPUs (AMD EPYC).", "HSE06 single point, 6 runs (80 atoms): 15 to 25 s each on 16 vCPUs (AMD EPYC, Intel Xeon)."]}